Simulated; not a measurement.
{"film": "amorphous InGaZnO₄ (cooled at 270 K/ps)", "defect": "an oxygen vacancy", "series": "Oxygen vacancies in amorphous InGaZnO₄ (cooled at 270 K/ps), from site to site", "method": "Plane-wave PAW DFT in our DFT code, at the one k-point (¼, ¼, ¼) and at the film's own fixed lattice. r²SCAN found the structures, with the middle of a smooth cutoff at 330 eV in the searches and then at 540 eV. HSE06, DD-PBE0 and HISS are single points at those structures, at 510 eV. DD-PBE0 has 1/ε∞ = 0.279 of exact exchange, by the film's calculated ε∞, and HISS is a double range-separated hybrid. An even number of electrons was relaxed without spin, and then tested for a lower magnetic state in r²SCAN, but in the hybrids only at saddles with a narrow gap. \"HSE06, relaxed\" is no single point, but has each structure converged again in HSE06. At each charge DFT relaxed starting structures about the site, and for a full shell that stayed there a learned potential proposed more. The lowest form at the site was taken, which needn't be the lowest in the cell. Where hops were searched, it then settled, step by step, into any lower minimum that it reaches with its electrons kept, either over less than 0.2 eV or, if that minimum is no hop away, by a way no higher than its lowest hop. Values are for the settled form unless they say otherwise. A vacancy lies at that O site of the perfect film which is left over when all O are matched to those by the least movement, so it can move while trapped electrons stay on some of the same metals. An ionised one often settles at another site, and its main level then includes that move. Annealing, which wasn't done, would let an ionised one find lower sites and the glass close up further about it, and so raise its levels. A hop moves an O or H by over 1.5 Å to another site, or changes what an H is bonded to. It keeps any trapped electrons at every minimum and saddle on its way, and in r²SCAN has a barrier back of at least 0.15 eV. Its barrier is r²SCAN's highest saddle over the start, with no zero-point energy or correction for images. Where it has several, those within 0.1 eV of that one were tested too, and some lower ones, as where its prefactor is large. Its rate adds the waiting time over any of them that lengthens the wait by a quarter or more in some method. An untested one may still be the slowest. A rate is along that one way, and counts no time in any minimum but the start. A hop's end may fall further. A single hop may be undone, so these aren't the activation energies of diffusion. Climbing-image nudged elastic bands (NEBs) ran towards the likeliest neighbouring minima. A saddle was sought at each hump, and any that converged was relaxed down both sides, until saddles, or NEBs with no hump, joined the two ends, or a few rounds had run. The lowest hops found are given, with each sort of end in turn. Rates are from harmonic transition-state theory with quantum modes and no thermal expansion, times Skodje and Truhlar's tunnelling factor for a parabolic barrier. A prefactor is one saddle's rate divided by exp(−barrier/kT), so it includes the zero-point energy, which the barrier leaves out. Every method's rate has r²SCAN's prefactor, in which any other mode within 15 cm⁻¹ of zero counts as 15. The modes are the whole cell's, at the lower cutoff. Structures and charges are r²SCAN's. In, Ga and Zn count as bonded to O within 2.65, 2.35 and 2.5 Å, and to H within 2.45, 2.2 and 2.25. A bond to O is broken or made if it passes that by 0.15 Å on both sides. Coordinates are in Å from the O, the vacant site, the H or the middle of two H.", "film's_making": "The film is modelled by 8 cubic, periodic and stoichiometric cells of 168 atoms, with no surface and no hydrogen of their own. A learned potential cooled each from a melt, at 270 K/ps from 1,900 to 700 K, at no pressure. r²SCAN relaxed the cells to zero pressure, though a cube keeps a shear stress of about 1 GPa, and aged them: it put a vacancy (neutral, and +2) or a proton at each O, or a hydride beside each metal atom, relaxed, undid that and relaxed again, and kept any form that was over 0.04 eV lower with no O–O or metal–metal bond. A wider search can still find lower ones. A sputtered or ALD film isn't made so, and its structure may differ.", "known_errors": "At 34 sites r²SCAN's search was repeated with twice the effort and another seed. Of their 50 lowest barriers, 37 stayed within 0.05 eV. The rest moved by a median of 24%, and three several-fold, mostly as the defect began in another form. At the full cutoff and with opposite finite differences, 12 hops' r²SCAN prefactors moved by 0.08 of a decade (root mean square; 20%), but the harmonic approximation itself wasn't tested. Converged again in cells eight times as large, in r²SCAN at the lower cutoff, 61 barriers moved by 0.10 eV (root mean square; 12% of their mean), and most where the defect rearranges the film widely. Nine more had saddles whose filled level lay over r²SCAN's conduction edge or within 0.3 eV of it, and at least four of those ionised. Even with their electrons kept at the defect, the nine fell by 25% on average (17% in HSE06 at those structures), and two by over 75%. At the same structures, 31 r²SCAN barriers differed in VASP by 0.05 eV (root mean square; 6%). Against the RPA at the same structures, 36 barriers of defects with H were on average 12% lower in r²SCAN, and 7 to 8% in HSE06 and DD-PBE0, while HISS's scattered by 12%. For 24 of bare vacancies, the root mean square difference was 5% in HSE06 and DD-PBE0, 10% in r²SCAN and 14% in HISS. ", "lab_check": "We found no measured barrier or rate that is known to be this defect's, so these values are unchecked. Models of films' anneals and transistors' drift that were built on like calculations have missed their tests against measurements.", "cell": {"atoms": "In24 Ga24 Zn24 O96", "side_Å": 12.91, "film's_density_g/cm³": 5.75}, "site": "cell 6, site 80 (In2Zn), an O that was chosen at random, apart from its cell's others", "charges": [{"charge": "+2", "start": {"vacant_O_site_in_the_perfect_film": {"its_metals_(and_how_many_O_each_has)": "Zn at 1.93 Å (4 O), In at 2.06 Å (5 O), In at 2.13 Å (6 O)", "Bader_charge_e": -1.26, "electron's_potential_energy_over_the_mean_at_O_eV": 0.93}}, "search": "13 relaxations at neighbouring places, 27 NEBs and 38 saddles", "hops": [{"hop": "the vacancy moves", "saddles_on_the_way": 2, "at_the_highest": "a rearrangement on the way", "film's_change": {"furthest_move": "O by 2.50 Å", "move_over_0.5_Å": "2 O, 1 Zn and 1 In", "bonds_broken": "1 In–O and 1 Zn–O", "bonds_made": "2 In–O"}, "saddle": {"its_unstable_mode_moves_most": "O", "moving_O's_metals": "Zn at 1.81 Å (3 O), In at 2.03 Å (5 O)", "atoms_within_3.5_Å_of_the_moving_O_xyz": "O 0.00 0.00 0.00; Zn -0.91 -1.56 0.10; In -0.25 2.01 -0.15; Ga 0.50 0.41 2.38; O 1.25 1.81 1.45; O 0.37 -1.42 2.37; In -0.84 -0.42 -2.63; O -1.59 1.48 -1.88; O -2.42 -1.25 -1.31; O 3.07 0.83 -0.94; O -1.18 1.14 2.93; O 0.76 0.80 -3.22; Ga 1.98 1.69 -2.21; O 0.01 -2.28 -2.57; Ga 2.96 1.62 0.81", "imaginary_wavenumber_cm⁻¹": 167}, "end": {"metals_about_the_emptied_site": "InGaZn"}, "end_over_the_start_eV": {"r²SCAN": -0.07, "HSE06": -0.16, "DD-PBE0": -0.18, "HISS": -0.24, "HSE06, relaxed": -0.17}, "barrier_eV": {"r²SCAN": 0.34, "HSE06": 0.31, "DD-PBE0": 0.32, "HISS": 0.37, "HSE06, relaxed": 0.29}, "barrier's_range_across_methods": {"eV": 0.08, "percent_of_their_mean": 25}, "zero-point_change_eV": 0.0, "rates": {"100 °C": {"prefactor_THz": 3.2, "log10_of_the_rate_per_second": {"r²SCAN": 7.9, "HSE06": 8.4, "DD-PBE0": 8.2, "HISS": 7.5, "HSE06, relaxed": 8.5}, "range_in_decades": 1.1}, "250 °C": {"prefactor_THz": 3.3, "log10_of_the_rate_per_second": {"r²SCAN": 9.3, "HSE06": 9.6, "DD-PBE0": 9.5, "HISS": 8.9, "HSE06, relaxed": 9.7}, "range_in_decades": 0.8}, "400 °C": {"prefactor_THz": 3.3, "log10_of_the_rate_per_second": {"r²SCAN": 10.0, "HSE06": 10.2, "DD-PBE0": 10.1, "HISS": 9.7, "HSE06, relaxed": 10.3}, "range_in_decades": 0.6}}}, {"hop": "the vacancy moves", "saddles_on_the_way": 4, "film's_change": {"furthest_move": "O by 2.51 Å", "move_over_0.5_Å": "9 O, 1 Ga, 3 Zn and 1 In", "bonds_broken": "3 In–O, 1 Ga–O and 2 Zn–O", "bonds_made": "3 In–O, 2 Ga–O and 1 Zn–O"}, "saddle": {"its_unstable_mode_moves_most": "O", "moving_O's_metals": "Zn at 1.91 Å (4 O), In at 2.07 Å (5 O), Zn at 2.10 Å (4 O)", "atoms_within_3.5_Å_of_the_moving_O_xyz": "O 0.00 0.00 0.00; Zn 0.39 -1.20 1.44; In 0.83 0.00 -1.90; Zn -1.62 1.00 -0.89; O 0.09 2.06 -1.34; In 1.18 2.36 0.41; O -1.18 -1.12 2.52; O -2.47 1.58 0.69; O 0.86 -2.92 0.71; O 1.49 -1.95 -2.26; O 2.61 1.58 1.71", "imaginary_wavenumber_cm⁻¹": 122}, "end": {"metals_about_the_emptied_site": "In2Zn2"}, "end_over_the_start_eV": {"r²SCAN": 0.59, "HSE06": 0.49, "DD-PBE0": 0.47, "HISS": 0.43, "HSE06, relaxed": 0.46}, "barrier_eV": {"r²SCAN": 1.03, "HSE06": 0.91, "DD-PBE0": 0.9, "HISS": 0.91, "HSE06, relaxed": 0.9}, "barrier's_range_across_methods": {"eV": 0.13, "percent_of_their_mean": 14}, "zero-point_change_eV": 0.06, "rates": {"100 °C": {"prefactor_THz": 0.078, "log10_of_the_rate_per_second": {"r²SCAN": -3.0, "HSE06": -1.4, "DD-PBE0": -1.3, "HISS": -1.4, "HSE06, relaxed": -1.2}, "range_in_decades": 1.8}, "250 °C": {"prefactor_THz": 0.1, "log10_of_the_rate_per_second": {"r²SCAN": 1.1, "HSE06": 2.2, "DD-PBE0": 2.3, "HISS": 2.3, "HSE06, relaxed": 2.4}, "range_in_decades": 1.3}, "400 °C": {"prefactor_THz": 0.12, "log10_of_the_rate_per_second": {"r²SCAN": 3.4, "HSE06": 4.2, "DD-PBE0": 4.3, "HISS": 4.3, "HSE06, relaxed": 4.4}, "range_in_decades": 1.0}}}, {"hop": "the vacancy moves", "saddles_on_the_way": 4, "at_the_highest": "a rearrangement on the way", "film's_change": {"furthest_move": "O by 2.02 Å", "move_over_0.5_Å": "6 O, 2 Ga, 1 Zn and 1 In", "bonds_broken": "3 In–O, 2 Ga–O and 1 Zn–O", "bonds_made": "2 In–O, 3 Ga–O and 2 Zn–O"}, "saddle": {"its_unstable_mode_moves_most": "Ga", "moving_O's_metals": "Ga at 1.83 Å (4 O), In at 2.25 Å (6 O), In at 2.46 Å (5 O)", "atoms_within_3.5_Å_of_the_moving_O_xyz": "O 0.00 0.00 0.00; Ga 1.50 -0.18 1.02; In -0.92 -1.31 -1.59; Ga -1.88 -0.19 1.48; In 0.45 2.41 -0.25; O 1.88 1.67 1.08; O -2.52 -1.11 0.00; O -0.24 -2.86 -0.39; O -1.52 2.41 -0.89; O -1.86 1.51 1.96; O 1.30 -0.56 2.87; O -1.42 -1.62 2.45; O 0.87 2.12 -2.36; O -2.28 0.07 -2.50", "imaginary_wavenumber_cm⁻¹": 141}, "end": {"metals_about_the_emptied_site": "InGa2"}, "end_over_the_start_eV": {"r²SCAN": 0.43, "HSE06": 0.33, "DD-PBE0": 0.32, "HISS": 0.36, "HSE06, relaxed": 0.31}, "barrier_eV": {"r²SCAN": 1.06, "HSE06": 1.03, "DD-PBE0": 1.04, "HISS": 1.11, "HSE06, relaxed": 1.01}, "barrier's_range_across_methods": {"eV": 0.1, "percent_of_their_mean": 10}, "zero-point_change_eV": 0.03, "rates": {"100 °C": {"prefactor_THz": 1.2, "log10_of_the_rate_per_second": {"r²SCAN": -2.2, "HSE06": -1.8, "DD-PBE0": -2.0, "HISS": -2.9, "HSE06, relaxed": -1.5}, "range_in_decades": 1.4}, "250 °C": {"prefactor_THz": 1.4, "log10_of_the_rate_per_second": {"r²SCAN": 2.0, "HSE06": 2.2, "DD-PBE0": 2.1, "HISS": 1.5, "HSE06, relaxed": 2.4}, "range_in_decades": 1.0}, "400 °C": {"prefactor_THz": 1.5, "log10_of_the_rate_per_second": {"r²SCAN": 4.3, "HSE06": 4.5, "DD-PBE0": 4.4, "HISS": 3.9, "HSE06, relaxed": 4.6}, "range_in_decades": 0.8}}}]}, {"charge": "0", "start": {"vacant_O_site_in_the_perfect_film": {"its_metals_(and_how_many_O_each_has)": "Zn at 1.93 Å (4 O), In at 2.06 Å (5 O), In at 2.13 Å (6 O)", "Bader_charge_e": -1.26, "electron's_potential_energy_over_the_mean_at_O_eV": 0.93}, "trapped_electrons": {"of_the_highest_filled_level": "In with 4 O has 21% (and gains 0.63 e), Zn with 3 O has 17% (and gains 0.36 e)", "closest_of_those_metals": "In–Zn at 2.93 Å, against 3.51 in the perfect film"}}, "search": "14 relaxations at neighbouring places, 10 NEBs and 13 saddles", "ionising": "It can give electrons to the conduction band. In r²SCAN the lowest such way found has its top 0.11 eV over the start. That is only an upper bound, and has no rate, since the band lies well over its true edge at this k-point.", "hops": "None with a converged saddle and its electrons trapped all the way was found within about 3.5 eV, which doesn't show that there is none."}], "note_on_the_runs": "A run of rough relaxations has up to four, with the time of all and the steps of the longest.", "run_times": ["rough r²SCAN relaxations of a search, in our DFT code, 8 runs (167 atoms): 74 to 511 s each on 8 vCPUs (AMD EPYC).", "rough r²SCAN bands, with their saddles and descents, in our DFT code, 37 runs (167 atoms): 285 to 1,576 s each on 8 vCPUs (AMD EPYC, Intel Xeon).", "r²SCAN saddle search and single point, in our DFT code, 4 runs (167 atoms): 241 to 486 s each on 8 vCPUs (AMD EPYC).", "single points in HSE06, DD-PBE0, HISS, with the search for lower states, in our DFT code, 6 runs (167 atoms): 37 to 45 s each on one H200.", "HSE06 saddle search and single point, in our DFT code, 3 runs (167 atoms): 27 to 69 s each on one H200.", "r²SCAN relaxation and single point, in our DFT code, 3 runs (167 atoms): 168 to 322 s each on 8 vCPUs (AMD EPYC).", "HSE06 relaxation and single point, in our DFT code, 3 runs (167 atoms): 19 to 22 s each on one H200.", "the whole cell's rough r²SCAN force constants, by finite differences, in our DFT code, 4 runs (167 atoms): 160 to 182 s each on one H200."]}